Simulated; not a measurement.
{"formula": "Ba5In2Ge", "space_group": "I4/mcm", "property": "orbital make-up of the electronic states", "method": {"name": "r²SCAN, with Löwdin's projections of the states", "program": "our DFT code", "known_error": "In our tests on 61 crystals, our DFT code and VASP agreed within 0.05 eV on a centre and 1 point on a share nine times in ten, but another choice of orbitals often changes a share by 10 to 60% of itself, and typically moves a centre by 0.1 eV, or by 0.3 for an early metal's d and 0.7 for a metal's p."}, "notes": ["Our DFT code projects the states on free atoms' orbitals, made orthogonal by Löwdin's method, and our own script averages over energy, so counts and shares are approximate.", "A shell's centre is the mean energy of the middle 80% of its filled states, over all its element's atoms, and its marks are the means around their 10% and 90% points. Its count includes its share of the bonds, so a formally empty shell has one too.", "Energies are from the Fermi level, and states are counted down to −17 eV. A shell may have gaps between its marks, so its centre is a mean and needn't be a level. Weight in a distant band can pull a mark far out, and the centre too.", "Densities of states are of both spins, and are converged to about 5%, except beside narrow peaks and in dips. Those at the Fermi level are averaged over about 0.1 eV, so beside a steep edge they take in its tail.", "The rest of the states lies in shells that aren't named, such as most elements' outer s, or in no orbital, as between the atoms. Most metals' empty p shells aren't projected on, so their neighbours' counts and shares take in part of that weight.", "The empty d shell of Ba is projected on for the shares, and not for the counts.", "The d shell of Ba is wide enough to take in part of the neighbours' states, so its weight at the Fermi level can be too high.", "These states are calculated without spin–orbit coupling, which would split Ba 5p and In 5p."], "caution": "The crystal's structure or ground state is in some doubt; see the notes after the results.", "structure": {"cell": {"a": 8.904, "c": 17.17}, "sites": [["Ba", "4c", 0, 0, 0], ["Ba", "16l", 0.1834, 0.6834, 0.1502], ["In", "8h", 0.3894, 0.8894, 0], ["Ge", "4a", 0, 0, 0.25]], "relaxed_in": "r²SCAN", "starting_structure": "a guess, made by putting other elements into a known structure and scaling its cell"}, "values": {"filled_shells": {"Ba 5p": {"electrons_per_atom": 6.0, "centre_eV": -14.29, "lower_mark_eV": -14.7, "upper_mark_eV": -14.0}, "In 5s": {"electrons_per_atom": 1.5, "centre_eV": -5.07, "lower_mark_eV": -6.2, "upper_mark_eV": -3.1}, "In 5p": {"electrons_per_atom": 3.1, "centre_eV": -1.04, "lower_mark_eV": -5.1, "upper_mark_eV": -0.2}, "Ge 4s": {"electrons_per_atom": 1.8, "centre_eV": -7.09, "lower_mark_eV": -7.2, "upper_mark_eV": -6.9}, "Ge 4p": {"electrons_per_atom": 4.2, "centre_eV": -0.86, "lower_mark_eV": -1.6, "upper_mark_eV": -0.4}}, "states_at_the_fermi_level_per_eV_per_atom": 0.49, "mean_states_per_eV_per_atom_in_ranges_from_the_fermi_level": {"−1.5 to 0 eV": 0.97, "−0.3 to 0 eV": 0.77, "0 to 0.3 eV": 0.84, "0 to 1.5 eV": 0.94}, "shares_at_the_fermi_level_percent": {"Ba 5d": 52, "In 5p": 28, "Ge 4p": 6, "In 5s": 1, "the rest": 12}, "states_at_the_fermi_level_per_eV_per_atom_of_its_element": {"Ba 5d": 0.41, "In 5s": 0.021, "In 5p": 0.56, "Ge 4s": 0.007, "Ge 4p": 0.22}}, "ground_state": {"method": "r²SCAN", "program": "our DFT code", "energy_above_hull_meV_per_atom": 68, "magnetic_order": "ferromagnetic", "kind_of_order_is_decided_in_this_method": false}, "notes_on_the_results": {"notes": ["Within 1.5 eV of the Fermi level the density of states, per eV and atom and averaged over about 0.1 eV, is highest (1.49) at −0.35 eV. It stays above half of that from −1.08 to −0.18 eV. Within 1.5 eV of the Fermi level it is lowest (0.38) at +0.50 eV.", "The remaining notes are on the crystal's structure and ground state.", "The magnetic order is undecided, since the lowest states are too close to rank with confidence. DFT often gives a metal weak moments that the real one lacks, so this one's may not be real."]}, "run_times": {"this_property": ["Our DFT code, r²SCAN single point with density of states, 4 runs (16 atoms, 9×9×9 k-mesh for the density of states, spin-polarised): from 1.9 min (5×5×5 k-mesh) to 3.2 min (7×7×7 k-mesh) on 16 vCPUs (AMD EPYC), summing to 10 min.", "Of these, the runs added for the analysis of the shells (methods run: r²SCAN) used 81 vCPU-minutes.", "Of these, the runs added for the analysis of the Fermi level (methods run: r²SCAN) used 83 vCPU-minutes.", "A calculation may also rest on runs that weren't added for it."]}}